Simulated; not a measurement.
{"step": "MoO2Cl* → MoO2* + Cl*", "face": "Mo₃Si(110)", "method": "r²SCAN+rVV10 single points in two plane-wave PAW programs, our DFT code and VASP 6.6.1 (at 600 eV, mostly on its GW or hard potentials, with real-space projectors and from a rough start in RPBE), on a saddle and the minima on its two sides, as rev-vdW-DF2 made them from a learned potential's path. They share the slab of 72 atoms, the k-mesh and the smearing. Both values are without spin, so that they can be compared. rev-vdW-DF2 found no moment at the saddle, though r²SCAN may have a lower, magnetic state. The minima needn't be the lowest states of the reactants and products, and a star marks what is adsorbed. This tests the programs, and says nothing of the functional's own error.", "bonded": {"before": "Mo to 3 Mo and 2 Si; O to 1 Mo and 1 Si; O to 1 Si", "top": "Mo to 3 Mo and 2 Si; Cl to 1 Mo; O to 1 Mo and 1 Si; O to 1 Si", "after": "Mo to 3 Mo and 3 Si; Cl to 1 Mo; O to 1 Si (×2)"}, "top_above_the_minimum_before_it_eV": {"our DFT code": 0.436, "VASP": 0.437, "difference": "0.001 eV, 0.2% of their mean size"}, "top_above_the_minimum_after_it_eV": {"our DFT code": 0.279, "VASP": 0.281, "difference": "0.002 eV, 0.7% of their mean size"}, "run_times": ["r²SCAN+rVV10 single point on a slab in our DFT code, with a search for lower electronic states, 3 runs (76 atoms): 180 to 190 s each on 16 vCPUs (AMD EPYC)."]}